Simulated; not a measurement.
{"reaction": "SiH(N(CH3)2)3 + SiF2 → CH3N(CH3)Si(N(CH3)2)(SiHF2)N(CH3)CH3", "what": "Insertion in the gas: SiF2 inserts into the Si–H bond.", "about": "One reaction of two uncharged molecules in the gas. The first is a precursor for atomic layer or chemical vapour deposition, a fragment of one or the product of its earlier exchanges, and the other a co-reactant, etchant, by-product or radical that it may meet. Such reactions run where doses overlap, and are only analogues of those on a surface. The reaction was listed by rule, so the same pair may react faster in another way, and its molecules may never have been made. Each is taken as a monomer, though some, such as BH3 and many of Al's, dimerise. Formulas show which atoms are joined, and no multiple bonds.", "method": {"program": "PySCF 2.15.1, in Gaussian basis sets with density fitting. Elements beyond Kr have scalar-relativistic core potentials, and lighter ones no relativity.", "search": "The learned potential OrbMol-v2 searched each molecule's shapes, conformers and spins. It sought the path from random guesses with the bonds half made, and by drawing the free molecules together, and followed each saddle down on both sides. Isomers of one complex are taken to interconvert freely.", "structures": "The lowest few forms of each molecule and the lowest path's saddles were relaxed in ωB97X-D3(BJ), in def2-TZVP with def2-SVP on C and H. So were that path's intermediates, and the reactants' complex and the deepest one where the potential binds them by over 34 kJ/mol, in one whole spin. That functional also gave the harmonic vibrations (by finite differences), the dipoles, the Mayer bond orders and the Hirshfeld charges, whose free atoms are spherical, spin-restricted Hartree–Fock ones.", "energies": "Single points on those structures in def2-TZVPD, with no counterpoise correction. ωB97M-V is the main method, and each molecule has the spin that is lowest in it. Open shells are unrestricted, and so is a singlet saddle, pair's complex or molecule with a partly filled d shell, where ωB97X-D3(BJ) finds that lower. Those states were tested for stability only in that functional, from which the others start. The d⁰ molecules of Cr, Ru and Os were tested too, unless a doubt says otherwise, but are taken as open shells only where all four functionals prefer that by 8 kJ/mol or more, since exact exchange favours it. Other singlet molecules are restricted and untested. r²SCAN has no exact exchange, and usually puts barriers too low. Spin–orbit coupling is left out, but for the levels of free O, OH and halogen atoms, which are from separate first-order PBE0 runs in our DFT code.", "thermal_terms": "Ideal gases at 1 bar, of rigid rotors with unscaled harmonic vibrations, each in one conformer. The entropy of modes under about 100 cm⁻¹ is damped by Grimme's formula. All the methods share these terms.", "rates": "Transition-state theory from the free reactants over each saddle, with Eckart's tunnelling. That is in series with their meeting, as hard spheres 5 Å across, and with the products' parting, by detailed balance with such a meeting (or for a single product, with its falling apart at kT/h). They're forward rates, in the limit of high pressure, with any complex in a steady state. An error of 10 kJ/mol changes one eightfold at 300 °C. The shared entropies' error can be tenfold too, and isn't in the spread."}, "known_errors": ["Against measurements on small molecules, ωB97M-V missed three of our five marks. Its reaction enthalpies are off by 7 kJ/mol on average (8%) in 27 cases with no transition metal, which passed, and by 20 (24%) in 14 with one, which missed. Its 16 rates of abstraction are off threefold on average, which passed. Its 12 other rates are off twentyfold, and their changes between like cases by 106%, which missed. The worst are its only two of transition metals: Ti(NMe2)4 with NH3 is ten million times too slow, for no known reason, and Fe(CO)4 with H2, which changes spin, 20,000 times too fast. Its 20 activation energies are off by 7 kJ/mol (42%), which missed. In that order CCSD(T), which lacks that Ti case, is off by 6%, 16%, elevenfold, eightfold and 21%. Four more cases have no calculated rate. Nearly all the rates are of silanes and germanes, and none is of Mo, W, Ru, Rh or Ir, nor of an exchange between centres, a silylation, an addition to an oxo or a transfer of O.", "In 47 random cases with a rate, most of them small, a separate search from other random starts gave one over ten times higher in 1 (2%), by 300,000 times, and over ten times lower in 2.", "DFT refines only the potential's lowest saddle for a stage, unless that fails. "], "molecules": {"SiH(N(CH3)2)3": {"spin": "singlet", "reacting_bonds": ["Si–H 1.49 Å, order 0.97"], "charges_e": ["Si +0.41"], "dipole_D": 1.03, "symmetry_number": 3}, "SiF2": {"spin": "singlet", "dipole_D": 1.09, "symmetry_number": 2}, "CH3N(CH3)Si(N(CH3)2)(SiHF2)N(CH3)CH3": {"spin": "singlet", "reacting_bonds": ["Si–Si 2.34 Å, order 0.92", "Si–H 1.49 Å, order 0.93"], "charges_e": ["Si +0.36", "Si +0.37"], "dipole_D": 3.45, "symmetry_number": 1}}, "the_parted_bond_in_the_product": "Si–H 3.30 Å, order 0.00", "reaction_enthalpy_at_298_K_kJ_mol": {"ωB97M-V": -104.6, "PW6B95-D3(BJ)": -120.8, "PBE0-D3(BJ)": -136.7, "r²SCAN-D4": -138.6, "range": "34.0 kJ/mol, 27% of their mean size", "signs": "agree"}, "of_which_zero_point_kJ_mol": 6.7, "reaction_entropy_at_298_K_J_mol_K": -160.8, "ωB97M-V_reaction_free_energy_at_1_bar_kJ_mol": {"100 °C": -43.7, "200 °C": -26.6, "300 °C": -9.5, "400 °C": 7.5}, "paths": [{"whole_spin": "singlet", "tries": 224, "path": "The lowest found. A lower one may exist.", "stages": [{"saddle_between": "the reactants' complex and the product, by descents on the potential, whose saddle is like this one", "imaginary_mode_cm-1": "354i", "enthalpy_over_the_free_reactants_at_298_K_kJ_mol": {"ωB97M-V": 81.4, "PW6B95-D3(BJ)": 59.5, "PBE0-D3(BJ)": 51.3, "r²SCAN-D4": 43.3, "range": "38.1 kJ/mol, 65% of their mean size", "signs": "agree"}, "of_which_zero_point_kJ_mol": 4.4, "entropy_at_298_K_J_mol_K": -172.5, "parting": ["Si–H 1.77 Å, order 0.39"], "forming": ["Si–Si 2.46 Å, order 0.70", "Si–H 1.69 Å, order 0.51"], "charge_on_the_first_reactants_atoms_e": 0.18, "structure_Å": "C 0.00 0.00 0.00; H 0.42 -0.55 0.87; H -0.58 0.85 0.38; H 0.84 0.40 -0.59; N -0.84 -0.85 -0.84; C -0.09 -1.97 -1.40; H 0.73 -1.60 -2.04; H 0.35 -2.61 -0.61; H -0.75 -2.60 -2.01; Si -2.41 -1.21 -0.26; H -1.59 -1.99 1.11; N -3.17 -0.12 0.80; C -4.32 0.67 0.39; H -5.22 0.40 0.97; H -4.13 1.75 0.55; H -4.54 0.51 -0.67; C -2.81 0.10 2.19; H -3.66 -0.15 2.86; H -1.96 -0.52 2.48; H -2.55 1.16 2.36; N -3.36 -1.47 -1.65; C -2.92 -1.21 -3.01; H -3.66 -0.58 -3.53; H -1.97 -0.67 -3.00; H -2.81 -2.14 -3.59; C -4.68 -2.08 -1.59; H -4.69 -3.06 -2.10; H -4.98 -2.25 -0.55; H -5.43 -1.43 -2.07; F -3.12 -3.13 2.60; Si -2.68 -3.28 1.05; F -1.52 -4.41 1.10"}], "lowest_complexes_found": [{"what": "the reactants' complex", "enthalpy_over_the_free_reactants_at_298_K_kJ_mol": {"ωB97M-V": -64.6, "PW6B95-D3(BJ)": -72.2, "PBE0-D3(BJ)": -69.5, "r²SCAN-D4": -71.7, "range": "7.6 kJ/mol, 11% of their mean size", "signs": "agree"}, "entropy_at_298_K_J_mol_K": -187.4, "parting": ["Si–H 1.48 Å, order 0.99"], "forming": ["Si–Si 3.09 Å, order 0.03", "Si–H 3.61 Å, order 0.00"], "other_bonds_between_the_two": ["N–Si 2.13 Å, order 0.48"], "charge_on_the_first_reactants_atoms_e": 0.29}]}], "rates": {"°C": [100, 200, 300, 400], "log10_rate_constant_cm3_per_molecule_and_s": {"ωB97M-V": [-26.8, -24.3, -22.6, -21.4], "PW6B95-D3(BJ)": [-23.8, -21.9, -20.6, -19.7], "PBE0-D3(BJ)": [-22.6, -21.0, -19.9, -19.1], "r²SCAN-D4": [-21.5, -20.1, -19.1, -18.5], "range": [5.3, 4.2, 3.5, 2.9]}, "ωB97M-V_log10_chance_per_collision": [-17.4, -14.9, -13.2, -12.0], "ωB97M-V_limited_at_300_°C_by": "a saddle", "ωB97M-V_tunnelling_factor_at_the_highest_saddle": [1.1, 1.1, 1.0, 1.0]}, "doubts": ["A single product has to lose its energy in collisions, so at a reactor's low pressure the rate can be far lower, or the product may fall apart in another way."], "run_times": ["search over shapes, conformers and spins, with the learned potential OrbMol-v2, 2 runs (29 to 32 atoms): 83 to 184 s each on 16 vCPUs (AMD EPYC).", "ωB97X-D3(BJ) relaxations and vibrations, and single points in four functionals, in PySCF, 2 runs (29 to 32 atoms): 1,733 to 4,703 s each on 16 vCPUs (AMD EPYC).", "search over shapes, conformers and spins, with the learned potential OrbMol-v2 (3 atoms): 10 s on 4 vCPUs (AMD EPYC).", "ωB97X-D3(BJ) relaxations and vibrations, and single points in four functionals, in PySCF (3 atoms): 40 s on 4 vCPUs (AMD EPYC).", "search for a reaction's path, with the learned potential OrbMol-v2, 2 runs (32 atoms): 1,910 to 2,006 s each on 16 vCPUs (AMD EPYC).", "ωB97X-D3(BJ) saddle search and vibrations, and single points in four functionals, in PySCF (32 atoms): 4,915 s on 16 vCPUs (AMD EPYC).", "ωB97X-D3(BJ) relaxation of a complex, its vibrations, and single points in four functionals, in PySCF (32 atoms): 3,721 s on 16 vCPUs (AMD EPYC)."]}